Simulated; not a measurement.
{"material": "Fm-3m Cs₂TeBr₆(111) on R-3m Bi₂Te₃(0001)", "family": "junctions of semiconductors and insulators", "design": {"substrate": "Bi2Te3", "film": "Cs2TeBr6", "fit": 1}, "method": "One abrupt interface between two stoichiometric slabs in vacuum, at 0 K, with the film strained to the substrate. Indices are on the axes of each space group's standard setting. Each crystal was relaxed beforehand in r²SCAN+rVV10 in VASP. The learned potential PET-MAD ranked its faces and endings, and with D3 chose the arrangement, and but for magnetic metals and some other magnets set the film's thinning and inner displacements and each slab's far face, which DFT holds as they are. r²SCAN+rVV10 in our DFT code (PAW, 480 eV, dipole correction) relaxed up to 6 Å on each side of the interface, and the same atoms of each slab alone, for up to three pairs of endings. The values are those of the pair with the highest work of separation less the cost of its two cuts, which is the potential's less what the bare slabs gain in DFT. Band edges are those of the unstrained bulk crystals in HSE06, plus any spin–orbit shift, lined up by the atoms' potentials in each slab's middle, and followed to the interface along any field there. The spin–orbit shifts of Bi₂Te₃ are HSE06's own, on that build. They're how far the whole zone's edges move, against the mean potential, when the coupling is turned on. The spin–orbit shifts of Cs₂TeBr₆ are from r²SCAN in VASP.", "check_against_measurements": {"summary": "The valence offsets were compared with published measurements on 103 pairs, whatever face was measured, and the conduction offsets on 40, many of them derived from measured gaps. They were 0.91 and 0.93 eV off (root mean square). Half of the valence offsets were within 0.38 eV, but 19 missed by over 1 eV, and the worst by 3.9 eV. Sorted afterwards, those with a face that is said to be made neutral by a partly filled plane, or with a warning of a field, did no better than predicting no change, and those with a gap of over 6 eV were about 1.2 eV off. The work and the dipole are unchecked. About a fifth of the library was added after this comparison: most of its magnets, ordered alloys and semimetals, every crystal of over 24 atoms, and those with Pr, Nd or a noble gas.", "properties": {"valence offset": {"bar": "missed, with a mean error in a change of 0.92 eV, against a bar of 0.35 and 1.76 for predicting no change", "least_change_taken_as_resolved": "0.95 eV"}, "conduction offset": {"bar": "missed, with a mean error in a change of 0.70 eV, against a bar of 0.35 and 1.42 for predicting no change", "least_change_taken_as_resolved": "0.95 eV"}}}, "known_limit": "Our DFT code often warns that a k-mesh, which is shifted off Γ, lacks the crystal's symmetry. For 107 bulk crystals with that warning, the HSE06 gaps were within 0.1 eV of VASP's. Its effect on the slabs is untested.", "warnings": ["Nothing tests how far the two crystals would react in time, or whether this interface could be grown. Other faces, endings or oxygen contents can give very different values."], "caution": "Some of these results are doubtful; see the notes after them.", "substrate": {"formula": "Bi2Te3", "space_group": "R-3m", "lattice_lengths_A": [4.393, 4.393, 31.582], "face": "(0001)", "cells_in_the_ending": 1, "outer_planes_before_relaxing": "Te, Bi at 1.7 Å", "on_the_relaxed_bare_face": "each element's outermost atom lies at a depth of 0.0 Å for Te and 1.7 Å for Bi", "hse06_gap_eV": 0.08, "r2scan_rvv10_gap_without_spin_orbit_coupling_eV": 0.72, "spin_orbit_coupling_included": true, "bare_ionisation_energy_eV": 5.29, "bare_electron_affinity_eV": 5.21}, "film": {"formula": "Cs2TeBr6", "space_group": "Fm-3m", "lattice_lengths_A": [10.878, 10.878, 10.878], "face": "(111)", "cells_in_the_ending": 1, "outer_planes_before_relaxing": "CsBr₃, Te at 1.6 Å", "on_the_relaxed_bare_face": "each element's outermost atom lies at a depth of 0.0 Å for Br, 0.1 Å for Cs and 1.5 Å for Te", "note": "The lattice lengths are the unstrained crystal's, and the bare levels the strained film's.", "hse06_gap_eV": 2.44, "r2scan_rvv10_gap_without_spin_orbit_coupling_eV": 2.11, "spin_orbit_coupling_included": true, "bare_ionisation_energy_eV": 6.2, "bare_electron_affinity_eV": 3.77}, "fit": "1 cell of Cs₂TeBr₆(111) on 3 of Bi₂Te₃(0001), with [1-10] along [10-10], in 50.1 Å² and 72 atoms; the film is strained by −1.1% and −1.1% in the plane and +0.9% along its normal", "values": {"valence_offset_eV": -1.07, "conduction_offset_eV": 1.28, "work_of_separation_J_per_m2": 0.22, "shortest_distance_across_A": 3.78, "interface_dipole_eV": -0.16, "alignment": "straddling (type I), with the lower conduction edge in Bi₂Te₃ and the higher valence edge in Bi₂Te₃"}, "standard_errors": {}, "definitions": {"valence_offset_eV": "The film's valence edge less the substrate's.", "conduction_offset_eV": "The film's conduction edge less the substrate's.", "work_of_separation_J_per_m2": "The energy to part the interface into two relaxed slabs, with the film still strained.", "shortest_distance_across_A": "The shortest distance between an atom of the substrate and one of the film.", "interface_dipole_eV": "How far joining raises the film's levels against the substrate's, from where a common vacuum level puts them."}, "search": ["the learned potential PET-MAD, with D3's dispersion, relaxed 32 placings, and has a work of separation of 0.21 J/m² for this one", "Bi₂Te₃ ends, before relaxing and in one cell of its face, in Te, Bi at 1.7 Å", "Cs₂TeBr₆ ends, before relaxing and in one cell of its face, in CsBr₃, Te at 1.6 Å"], "other_endings": [], "bonding": "shortest distance across 3.78 Å (Cs–Te, the film's atom first); contacts within 1.17 times their covalent radii and 0.7 Å of both atoms' shortest: Cs–Te 2.0 per nm² at 3.78 Å", "structure": {"cell_A": [[0.0, 7.609, 0.0], [-6.59, -3.805, 0.0], [0.0, 0.0, 61.44]], "symbols": "Te Bi Te Bi Te Te Bi Te Bi Te Te Bi Te Bi Te Te Bi Te Bi Te Te Bi Te Bi Te Te Bi Te Bi Te Te Bi Te Bi Te Te Bi Te Bi Te Te Bi Te Bi Te Cs Br Br Br Te Br Br Br Cs Cs Br Br Br Te Br Br Br Cs Cs Br Br Br Te Br Br Br Cs", "substrate_atoms": 45, "positions_from_the_learned_potential_A": [[-4.39, 0.0, 6.8], [-2.19, 1.27, 8.5], [-4.39, 2.54, 10.57], [-4.39, 0.0, 12.6], [-2.2, 1.27, 14.32], [-4.39, 2.54, 17.34], [-2.2, 3.8, 19.05], [-2.2, 1.27, 21.09], [-4.39, 2.54, 23.13], [-2.2, 3.8, 24.85], [-2.2, 1.27, 27.86], [-4.39, 2.54, 29.58], [-4.39, -0.01, 31.61], [-2.2, 1.3, 33.68], [-4.4, 2.53, 35.41], [-6.58, -3.8, 6.8], [-4.39, -2.53, 8.5], [-6.59, -1.26, 10.57], [-6.59, -3.8, 12.6], [-4.39, -2.54, 14.32], [-6.59, -1.27, 17.34], [-4.39, -0.0, 19.05], [-4.39, -2.54, 21.09], [-6.59, -1.27, 23.13], [-4.39, -0.0, 24.85], [-4.39, -2.54, 27.86], [-0.0, 2.54, 29.58], [-0.01, 0.0, 31.61], [-4.44, -2.56, 33.68], [-0.01, 2.53, 35.39], [-2.19, 3.81, 6.8], [-6.58, 1.27, 8.5], [-2.19, -1.26, 10.57], [-2.2, 3.8, 12.6], [-0.0, 5.07, 14.32], [-2.2, -1.27, 17.34], [-0.0, -0.0, 19.05], [-0.0, 5.07, 21.09], [-2.2, -1.27, 23.13], [-0.0, -0.0, 24.85], [-6.59, 1.27, 27.86], [-2.2, -1.27, 29.58], [-2.2, 3.81, 31.61], [-6.57, 1.24, 33.68], [-2.2, 6.34, 35.32], [-0.07, 2.61, 54.51], [-3.38, 0.73, 54.64], [-3.38, 4.49, 54.64], [-0.04, 6.42, 54.64], [-2.26, -1.19, 53.1], [-1.17, 4.52, 51.49], [-1.17, 0.71, 51.49], [-4.46, -1.19, 51.49], [-4.46, 2.61, 51.44], [-2.27, -1.2, 48.31], [-5.57, -3.09, 48.29], [-5.57, 0.69, 48.29], [-2.25, 2.61, 48.29], [-4.47, 2.61, 46.71], [-3.35, 0.7, 45.14], [-3.36, 4.52, 45.14], [-0.08, 6.41, 45.14], [-0.07, 2.61, 45.12], [-4.45, 2.62, 42.0], [-1.14, 4.51, 41.95], [-1.14, 0.74, 41.95], [-4.47, -1.18, 41.95], [-0.05, 2.62, 40.31], [-5.52, -3.12, 38.78], [-5.53, 0.74, 38.77], [-2.27, 2.62, 38.76], [-2.25, -1.17, 39.08]], "relaxed_positions_A": [[-4.39, 0.0, 6.8], [-2.19, 1.27, 8.5], [-4.39, 2.54, 10.57], [-4.39, 0.0, 12.6], [-2.2, 1.27, 14.32], [-4.39, 2.54, 17.34], [-2.2, 3.8, 19.05], [-2.2, 1.27, 21.09], [-4.39, 2.54, 23.13], [-2.2, 3.8, 24.85], [-2.2, 1.27, 27.86], [-4.39, 2.54, 29.58], [-4.39, -0.0, 31.62], [-2.2, 1.3, 33.67], [-4.4, 2.54, 35.4], [-6.58, -3.8, 6.8], [-4.39, -2.53, 8.5], [-6.59, -1.26, 10.57], [-6.59, -3.8, 12.6], [-4.39, -2.54, 14.32], [-6.59, -1.27, 17.34], [-4.39, 0.0, 19.05], [-4.39, -2.54, 21.09], [-6.59, -1.27, 23.13], [-4.39, 0.0, 24.85], [-4.39, -2.54, 27.86], [0.0, 2.54, 29.58], [-0.01, -0.0, 31.62], [-4.43, -2.55, 33.67], [-0.0, 2.54, 35.39], [-2.19, 3.81, 6.8], [-6.58, 1.27, 8.5], [-2.19, -1.26, 10.57], [-2.2, 3.8, 12.6], [0.0, 5.07, 14.32], [-2.2, -1.27, 17.34], [0.0, 0.0, 19.05], [0.0, 5.07, 21.09], [-2.2, -1.27, 23.13], [0.0, 0.0, 24.85], [-6.59, 1.27, 27.86], [-2.2, -1.27, 29.58], [-2.2, 3.81, 31.62], [-6.56, 1.24, 33.66], [-2.2, 6.34, 35.31], [-0.06, 2.62, 54.49], [-3.37, 0.74, 54.62], [-3.37, 4.5, 54.62], [-0.03, 6.43, 54.61], [-2.26, -1.19, 53.07], [-1.16, 4.53, 51.46], [-1.16, 0.71, 51.47], [-4.45, -1.19, 51.46], [-4.45, 2.62, 51.41], [-2.26, -1.19, 48.28], [-5.56, -3.08, 48.26], [-5.56, 0.7, 48.26], [-2.25, 2.62, 48.26], [-4.46, 2.61, 46.69], [-3.35, 0.71, 45.12], [-3.35, 4.53, 45.12], [-0.07, 6.42, 45.11], [-0.06, 2.62, 45.09], [-4.45, 2.62, 41.98], [-1.14, 4.51, 41.96], [-1.15, 0.73, 41.96], [-4.46, -1.18, 41.97], [-0.05, 2.62, 40.32], [-5.52, -3.12, 38.79], [-5.53, 0.74, 38.77], [-2.27, 2.62, 38.77], [-2.25, -1.18, 39.09]], "largest_force_eV_per_A": 0.031}, "notes_on_the_results": {"warnings": ["Spin–orbit coupling may close or invert Bi₂Te₃'s gap, so its edges may be out by a few tenths of an eV.", "The comparison with measurements had no search of the whole zone, and took every spin–orbit shift from r²SCAN, so it doesn't test how the edges of Bi₂Te₃ are found here."]}, "run_times": ["structure search with the learned potential PET-MAD and D3 (72 atoms): 120 s on 16 vCPUs (AMD EPYC).", "r²SCAN+rVV10 potentials and edges of a bulk crystal in our DFT code, 2 runs (5 to 9 atoms): 5 to 7 s each on 16 vCPUs (AMD EPYC).", "HSE06 band edges of a bulk crystal in our DFT code, 2 runs (5 to 9 atoms): 10 to 14 s each on 16 vCPUs (AMD EPYC).", "r²SCAN+rVV10 relaxation of a slab in our DFT code, 3 runs (27 to 72 atoms): 43 to 314 s each on 16 vCPUs (AMD EPYC, Intel Xeon).", "r²SCAN+rVV10 single point of a slab in our DFT code, 3 runs (27 to 72 atoms): 53 to 171 s each on 16 vCPUs (Intel Xeon).", "HSE06 band edges of Bi₂Te₃, at listed points and over the zone, in our DFT code (5 atoms): 14 s on 16 vCPUs (AMD EPYC).", "HSE06 band edges of Bi₂Te₃ over the zone, without and with spin–orbit coupling, each started from r²SCAN, in our DFT code (5 atoms): 174 s on 16 vCPUs (Intel Xeon).", "HSE06 band edges of Cs₂TeBr₆, at listed points and over the zone, in our DFT code (9 atoms): 22 s on 16 vCPUs (Intel Xeon)."]}